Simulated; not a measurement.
{"formula": "TaNi6Sn", "space_group": "P4/mmm", "property": "Bader charges", "method": {"name": "r²SCAN, with Bader's analysis of the density", "program": "our DFT code", "known_error": "In our tests on over 100 crystals, our DFT code's and VASP's mean charges of an element differed by 0.01 e in the median, and by about 0.3 e at most, in perchlorates, where our DFT code's match a calculation with all the electrons."}, "notes": ["Sites are numbered by element in the order of the structure's list, and are given only where an element's atoms differ by 0.05 e or more.", "A Bader charge is not an oxidation state: in a salt it's usually smaller, and in an alloy it also counts how the atoms share the space.", "Our own script averages the atoms' charges, and gives any maximum of the density on a bond between two like atoms of a non-metal or metalloid to those atoms.", "Electrons between the atoms, as in an electride, count as an atom's unless the density has a maximum there.", "The values leave out spin–orbit coupling."], "structure": {"cell": {"a": 3.665, "c": 7.315}, "sites": [["Ta", "1a", 0, 0, 0], ["Ni", "1c", 0.5, 0.5, 0], ["Ni", "1d", 0.5, 0.5, 0.5], ["Ni", "4i", 0, 0.5, 0.2411], ["Sn", "1b", 0, 0, 0.5]], "relaxed_in": "r²SCAN", "starting_structure": "a guess, made by putting other elements into another crystal's structure, and relaxing or resizing it with learned potentials"}, "values": {"mean_charges_e": {"Ta": 1.36, "Ni": -0.31, "Sn": 0.5}, "charges_of_unlike_sites_e": {"Ni1": -0.38, "Ni2": -0.22, "Ni3": -0.31}, "mean_basin_volumes_Å3": {"Ta": 12.3, "Ni": 11.8, "Sn": 15.1}}, "ground_state": {"method": "r²SCAN", "program": "our DFT code", "energy_above_hull_meV_per_atom": 6, "magnetic_order": "none"}, "run_times": {"this_property": ["Our DFT code, r²SCAN single point with Bader charges (8 atoms, 968 k-points): 30 s on 4 vCPUs (AMD EPYC)."]}}